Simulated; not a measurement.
{"series": "Adsorption of the compounds MF3 on bare rutile SnO₂(110)", "what_changes": "the central atom M", "about": "These values are gathered from the members' own records, and the series may have further members that aren't given here. A pair of members is compared in the methods that have both. The methods disagree on it if two put it in opposite orders, each by more than any stated margin, and it's otherwise too close to tell if one is within that margin. Signs are counted likewise. A percentage is null where the mean size is within the margin. Agreement between methods doesn't show that they're right.", "quantities": [{"quantity": "adsorption energy, in eV", "methods_and_checks": ["Plane-wave PAW DFT, with one adsorbate in a periodic slab's cell. A learned potential proposed the poses, r²SCAN+rVV10 relaxed the best, and the other functionals took its lowest structure, which they relaxed again on metals and left as it was elsewhere, so another form may be lower in them. Each value is for the lowest structure found in which the adsorbate stays whole, counted from the clean slab and the free adsorbate, and is negative for binding. A member that reacted in every start, or in effect in its lowest structure, is missing. Reactions weren't searched for and no barrier was calculated, so a member with no remark on a lower product may be only metastable too. Members can also differ in their cell, as each one's coverage shows, and unlike surfaces in their slab's thickness and in how fully they're ended."], "members": [{"member": "BF3", "note": "0.8 per nm²; B bonded to the surface's O at 1.53 Å; the search also met a lower product of a reaction, at -2.27 eV in r²SCAN+rVV10; its class is unchecked against measurements", "r²SCAN+rVV10": -1.07, "rev-vdW-DF2": -0.63, "RPBE-D3": -0.26, "HSE06-D3": -0.85, "ωB97M-V": -1.05}, {"member": "NF3", "note": "0.8 per nm²; N partly bonded to the surface's Sn at 2.58 Å; the search also met a lower product of a reaction, at -6.47 eV in r²SCAN+rVV10; its class is unchecked against measurements", "r²SCAN+rVV10": -0.57, "rev-vdW-DF2": -0.36, "RPBE-D3": -0.2, "HSE06-D3": -0.45, "ωB97M-V": -0.58}, {"member": "ClF3", "note": "0.8 per nm²; F bonded to the surface's Sn at 2.14 Å; the search also met a lower product of a reaction, at -4.38 eV in r²SCAN+rVV10; its class is unchecked against measurements", "r²SCAN+rVV10": -1.13, "rev-vdW-DF2": -0.82, "RPBE-D3": -0.61, "HSE06-D3": -0.96, "ωB97M-V": -1.18}], "agreement": {"margin": 0.05, "all methods": {"on_each_member's_sign": {"agree": 3, "disagree": 0}, "on_each_pair's_order": {"agree": 3, "disagree": 0}}, "rev-vdW-DF2 against r²SCAN+rVV10": {"on_each_member's_sign": {"agree": 3, "disagree": 0}, "on_each_pair's_order": {"agree": 3, "disagree": 0}, "mean_difference": 0.32, "mean_absolute_difference_as_percent_of_the_mean_size": 34.7, "mean_absolute_difference_in_changes_between_members_as_percent_of_their_mean_size": 41.1}, "RPBE-D3 against r²SCAN+rVV10": {"on_each_member's_sign": {"agree": 3, "disagree": 0}, "on_each_pair's_order": {"agree": 3, "disagree": 0}, "mean_difference": 0.567, "mean_absolute_difference_as_percent_of_the_mean_size": 61.4, "mean_absolute_difference_in_changes_between_members_as_percent_of_their_mean_size": 78.6}, "HSE06-D3 against r²SCAN+rVV10": {"on_each_member's_sign": {"agree": 3, "disagree": 0}, "on_each_pair's_order": {"agree": 3, "disagree": 0}, "mean_difference": 0.17, "mean_absolute_difference_as_percent_of_the_mean_size": 18.4, "mean_absolute_difference_in_changes_between_members_as_percent_of_their_mean_size": 17.9}, "ωB97M-V against r²SCAN+rVV10": {"on_each_member's_sign": {"agree": 3, "disagree": 0}, "on_each_pair's_order": {"agree": 3, "disagree": 0}, "mean_difference": -0.0133, "mean_absolute_difference_as_percent_of_the_mean_size": 2.9, "mean_absolute_difference_in_changes_between_members_as_percent_of_their_mean_size": 12.5}}}]}